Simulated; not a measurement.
{"formula": "Ba4CeS6", "space_group": "R-3c", "property": "Bader charges", "method": {"name": "r²SCAN+rVV10, with Bader's analysis of the density", "program": "our DFT code", "known_error": "In our tests on over 100 crystals, our DFT code's and VASP's mean charges of an element differed by 0.01 e in the median, and by about 0.3 e at most, in perchlorates, where our DFT code's match a calculation with all the electrons."}, "notes": ["Sites are numbered by element in the order of the structure's list, and are given only where an element's atoms differ by 0.05 e or more.", "A Bader charge is not an oxidation state: in a salt it's usually smaller, and in an alloy it also counts how the atoms share the space.", "Our own script averages the atoms' charges, and gives any maximum of the density on a bond between two like atoms of a non-metal or metalloid to those atoms.", "The remaining notes are on the crystal's structure and ground state.", "r²SCAN leaves the 4f electron of trivalent Ce at the Fermi level, which can make an insulator a metal. A partly filled 4f shell has several states in r²SCAN, and a calculation can end in one that is up to 0.1 eV per atom above the lowest.", "The gap in r²SCAN+rVV10 is typically 20 to 30% too narrow, by our tests."], "caution": "The crystal's structure or ground state is in some doubt; see the notes after the results.", "values": {"mean_charges_e": {"Ba": 1.48, "Ce": 1.9, "S": -1.31}, "charges_of_unlike_sites_e": {"Ba1": 1.44, "Ba2": 1.5}, "mean_basin_volumes_Å3": {"Ba": 27.6, "Ce": 17.8, "S": 33.0}}, "structure": {"cell": {"a": 12.212, "c": 15.17}, "sites": [["Ba", "6a", 0, 0, 0.25], ["Ba", "18e", 0.3726, 0, 0.25], ["Ce", "6b", 0, 0, 0], ["S", "36f", 0.0276, 0.1934, 0.3953]], "relaxed_in": "r²SCAN+rVV10", "starting_structure": "a guess, made by putting other elements into another crystal's structure, and relaxing or resizing it with learned potentials"}, "ground_state": {"method": "r²SCAN+rVV10", "program": "our DFT code", "energy_above_hull_meV_per_atom": 0, "magnetic_order": "none"}, "notes_on_the_results": {"notes": ["The remaining notes are on the crystal's structure and ground state.", "Its Ce comes out tetravalent, with no moment, which is doubtful in a compound without N, O, F or Cl: in our tests Ce was trivalent in all 30 such compounds that had a gap and a measured structure, though most of their formulas ask for that. So the real crystal, if it exists, may have moments on Ce, and then a narrower gap or none, whatever the method's usual error."]}, "run_times": {"this_property": ["Our DFT code, r²SCAN+rVV10 single point with Bader charges (22 atoms, 54 k-points): 12 s on 16 vCPUs (AMD EPYC)."]}}